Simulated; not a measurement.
{"material": "P-3m1 NiTe₂(0001) on R-3m KLaS₂(0001)", "family": "metals on semiconductors and insulators", "design": {"substrate": "KLaS2", "film": "NiTe2", "fit": 1}, "method": "One abrupt interface between two stoichiometric slabs in vacuum, at 0 K, with the film strained to the substrate. Indices are on the axes of each space group's standard setting. Each crystal was relaxed beforehand in r²SCAN+rVV10 in VASP. The learned potential PET-MAD ranked its faces and endings, and with D3 chose the arrangement, and but for magnetic metals and some other magnets set the film's thinning and inner displacements and each slab's far face, which DFT holds as they are. r²SCAN+rVV10 in our DFT code (PAW, 480 eV, dipole correction) relaxed up to 6 Å on each side of the interface, and the same atoms of each slab alone, for up to three pairs of endings. The values are those of the pair with the highest work of separation less the cost of its two cuts, which is the potential's less what the bare slabs gain in DFT. Band edges are those of the unstrained bulk crystals in HSE06, plus any spin–orbit shift from r²SCAN in VASP, lined up by the atoms' potentials in each slab's middle, and followed to the interface along any field there.", "check_against_measurements": {"summary": "The barriers were compared with published measurements on 249 pairs, whatever face was measured and with a pair's two barriers related by its measured gap, and were 0.45 eV off for electrons and 0.53 for holes (root mean square), with the largest misses on wide gaps. Their differences between two substrates under one metal beat predicting none, though for electrons only narrowly without the gaps of over 5 eV, but those between two metals on one substrate didn't: they were 0.44 eV off against 0.38, though 70% of those measured at 0.2 eV or more had the right sign. The works were compared with those of 62 pairs, mostly from liquid drops on ceramics or glass and then raised by 28% (the median by which the solid metals' calculated surface energies exceed their liquids' measured surface tensions), and were 0.76 J/m² too high on average, most of all on nitrides, SiC and diamond, and their differences were worse than predicting none (1.04 against 0.54 J/m²). The dipole is unchecked. Where two metals' barriers were calculated to differ by 0.65 eV or more, the measured difference was typically a third of that, so a ranking of metals is the calculation's, and may not hold in real contacts. The 25 electron barriers that were calculated at 0.6 eV or less, with 1.5 eV or more for holes, were 0.5 eV too low on average. About a fifth of the library was added after this comparison: most of its magnets, ordered alloys and semimetals, every crystal of over 24 atoms, and those with Pr, Nd or a noble gas. Eleven electron barriers with those metals, seven of them Cr's, were then 0.77 eV off, or 0.43 without Cr on BN, which was 2.2 eV too low. Three more were stopped unfinished.", "properties": {"electron barrier": {"bar": "missed, with an error in a change of substrate of 0.63 eV, against a bar of 0.40 and 1.31 for predicting no change", "least_change_taken_as_resolved": "0.65 eV"}, "hole barrier": {"bar": "missed, with an error in a change of substrate of 0.80 eV, against a bar of 0.40 and 1.71 for predicting no change", "least_change_taken_as_resolved": "0.8 eV"}}, "failed": {"a barrier's change between two metals on one substrate": "an error of 0.44 eV, against a bar of 0.40 and 0.38 for predicting no change", "work of separation": "an error in a change of 1.04 J/m², against a bar of 0.45 and 0.54 for predicting no change"}}, "known_limit": "Against measurements of liquid metals on crystals with a gap, this method's works of separation did worse than predicting no change. They are those of ideal, clean faces, and can be many times the measured ones, above all on diamond, SiC and nitrides. Our DFT code often warns that a k-mesh, which is shifted off Γ, lacks the crystal's symmetry. For 107 bulk crystals with that warning, the HSE06 gaps were within 0.1 eV of VASP's. Its effect on the slabs is untested.", "warnings": ["Nothing tests how far the two crystals would react in time, or whether this interface could be grown. Other faces, endings or oxygen contents can give very different values."], "caution": "Some of these results are doubtful; see the notes after them.", "substrate": {"formula": "KLaS2", "space_group": "R-3m", "lattice_lengths_A": [4.272, 4.272, 21.785], "face": "(0001)", "cells_in_the_ending": 2, "outer_planes_before_relaxing": "K, S₂ at 2.1 Å", "on_the_relaxed_bare_face": "each element's outermost atom lies at a depth of 0.0 Å for K, 1.7 Å for S and 3.2 Å for La", "hse06_gap_eV": 3.45, "r2scan_rvv10_gap_without_spin_orbit_coupling_eV": 2.95, "spin_orbit_coupling_included": true, "bare_ionisation_energy_eV": 3.09, "bare_electron_affinity_eV": -0.35}, "film": {"formula": "NiTe2", "space_group": "P-3m1", "lattice_lengths_A": [3.849, 3.849, 5.288], "face": "(0001)", "cells_in_the_ending": 1, "outer_planes_before_relaxing": "Te, Ni at 1.3 Å, Te at 2.6 Å", "on_the_relaxed_bare_face": "each element's outermost atom lies at a depth of 0.0 Å for Te and 1.4 Å for Ni", "note": "The lattice lengths are the unstrained crystal's, and the bare levels the strained film's.", "bare_work_function_eV": 4.67}, "fit": "8 cells of NiTe₂(0001) on 6 of KLaS₂(0001), with [11-20] along [1-100], in 94.8 Å² and 144 atoms; the film is strained by −3.9% and −3.9% in the plane and +6.4% along its normal", "values": {"electron_barrier_eV": 3.1, "hole_barrier_eV": 0.35, "work_of_separation_J_per_m2": 0.22, "shortest_distance_across_A": 3.45, "interface_dipole_eV": 1.93}, "standard_errors": {}, "definitions": {"electron_barrier_eV": "The substrate's conduction edge less the Fermi level.", "hole_barrier_eV": "The Fermi level less the substrate's valence edge.", "work_of_separation_J_per_m2": "The energy to part the interface into two relaxed slabs, with the film still strained.", "shortest_distance_across_A": "The shortest distance between an atom of the substrate and one of the film.", "interface_dipole_eV": "How far joining raises the film's levels against the substrate's, from where a common vacuum level puts them."}, "search": ["the learned potential PET-MAD, with D3's dispersion, relaxed 32 placings, and has a work of separation of 0.40 J/m² for this one", "KLaS₂(0001) is made neutral by a partly filled outer plane, and ends, before relaxing and in 2 cells of its face, in K, S₂ at 2.1 Å", "NiTe₂ ends, before relaxing and in one cell of its face, in Te, Ni at 1.3 Å, Te at 2.6 Å"], "other_endings": [], "bonding": "shortest distance across 3.45 Å (Te–K, the film's atom first); contacts within 1.17 times their covalent radii and 0.7 Å of both atoms' shortest: Te–K 6.3 per nm² at 3.45–3.94 Å", "structure": {"cell_A": [[-6.408, -3.7, 0.0], [6.408, -11.099, 0.0], [0.0, 0.0, 51.84]], "symbols": "K S S La La S S K K S S La La S S K K S S La La S S K K S S La La S S K K S S La La S S K K S S La La S S K K S S La La S S K K S S La La S S K K S S La La S S K Te Ni Te Te Ni Te Te Ni Te Te Ni Te Te Ni Te Te Ni Te Te Ni Te Te Ni Te Te Ni Te Te Ni Te Te Ni Te Te Ni Te Te Ni Te Te Ni Te Te Ni Te Te Ni Te Te Ni Te Te Ni Te Te Ni Te Te Ni Te Te Ni Te Te Ni Te Te Ni Te Te Ni Te", "substrate_atoms": 72, "positions_from_the_learned_potential_A": [[-0.03, -7.42, 6.8], [-2.11, -8.62, 8.61], [-0.04, -4.95, 8.53], [2.15, -6.16, 10.06], [-2.16, -6.18, 10.15], [0.03, -7.38, 11.65], [2.11, -3.72, 11.64], [0.0, -4.93, 13.7], [-2.14, -8.63, 13.7], [-2.14, -6.17, 15.79], [2.14, -6.17, 15.79], [2.14, -3.7, 17.33], [0.0, -7.4, 17.33], [0.0, -4.93, 18.87], [-2.14, -8.63, 18.87], [2.14, -6.17, 20.96], [-2.14, -6.17, 20.96], [-0.03, -7.4, 22.94], [-4.25, -7.37, 22.98], [-2.15, -8.64, 24.59], [0.01, -4.92, 24.5], [2.12, -6.18, 25.94], [-2.09, -6.16, 26.07], [0.18, -7.38, 27.94], [-2.17, -3.72, 6.8], [-4.25, -4.92, 8.61], [4.23, -12.35, 8.53], [0.02, -2.46, 10.06], [2.11, -13.58, 10.15], [-2.11, -3.68, 11.65], [6.38, -11.11, 11.64], [-2.14, -1.23, 13.7], [-4.27, -4.93, 13.7], [-4.27, -2.47, 15.79], [0.0, -2.47, 15.79], [0.0, -0.0, 17.33], [-2.14, -3.7, 17.33], [-2.14, -1.23, 18.87], [-4.27, -4.93, 18.87], [0.0, -2.47, 20.96], [-4.27, -2.47, 20.96], [-2.17, -3.72, 22.96], [-6.38, -3.69, 22.98], [-4.3, -4.95, 24.61], [-2.12, -1.23, 24.5], [-0.05, -2.5, 26.0], [2.16, -13.52, 26.07], [-2.23, -3.75, 27.95], [2.1, -11.12, 6.8], [0.02, -12.32, 8.61], [2.1, -8.65, 8.53], [4.29, -9.86, 10.06], [-0.02, -9.88, 10.15], [2.16, -11.08, 11.65], [4.24, -7.42, 11.64], [2.14, -8.63, 13.7], [0.0, -12.33, 13.7], [0.0, -9.87, 15.79], [4.27, -9.87, 15.79], [4.27, -7.4, 17.33], [2.14, -11.1, 17.33], [2.14, -8.63, 18.87], [0.0, -12.33, 18.87], [4.27, -9.87, 20.96], [0.0, -9.87, 20.96], [2.12, -11.12, 22.94], [-2.1, -11.08, 22.96], [-0.01, -12.34, 24.59], [2.16, -8.62, 24.46], [4.24, -9.86, 25.95], [0.05, -9.83, 26.04], [2.21, -10.96, 27.93], [-2.14, -4.93, 45.04], [-0.01, -4.93, 43.62], [-1.08, -3.08, 42.25], [-2.14, -4.93, 39.39], [-0.01, -4.93, 38.0], [-1.07, -3.08, 36.61], [-2.15, -4.95, 33.78], [0.0, -4.94, 32.39], [-1.03, -3.06, 31.02], [4.26, -12.33, 45.04], [-0.01, -1.23, 43.62], [5.33, -10.48, 42.25], [4.27, -12.33, 39.39], [-0.01, -1.23, 38.0], [5.33, -10.48, 36.61], [4.26, -12.31, 33.76], [0.0, -1.2, 32.38], [5.34, -10.49, 30.91], [1.06, -3.08, 45.04], [-3.21, -6.78, 43.62], [-4.28, -4.93, 42.25], [1.06, -3.08, 39.39], [-3.21, -6.78, 38.0], [-4.28, -4.93, 36.61], [1.06, -3.08, 33.78], [-3.24, -6.79, 32.38], [-4.28, -4.93, 30.96], [1.06, -14.18, 45.04], [-3.21, -3.08, 43.62], [2.13, -12.33, 42.25], [1.06, -14.18, 39.39], [-3.21, -3.08, 38.0], [2.13, -12.33, 36.61], [1.05, -14.16, 33.77], [-3.2, -3.1, 32.4], [2.14, -12.39, 30.99], [1.06, -10.48, 45.04], [3.2, -10.48, 43.62], [2.13, -8.63, 42.25], [1.06, -10.48, 39.39], [3.2, -10.48, 38.0], [2.13, -8.63, 36.61], [1.05, -10.48, 33.72], [3.2, -10.49, 32.33], [2.12, -8.64, 30.91], [1.06, -6.78, 45.04], [3.2, -6.78, 43.62], [2.13, -4.93, 42.25], [1.06, -6.78, 39.39], [3.2, -6.78, 38.0], [2.13, -4.93, 36.61], [1.07, -6.8, 33.73], [3.2, -6.79, 32.32], [2.11, -4.93, 30.93], [4.26, -8.63, 45.04], [-0.01, -12.33, 43.62], [-1.08, -10.48, 42.25], [4.27, -8.63, 39.39], [-0.01, -12.33, 38.0], [-1.07, -10.48, 36.61], [4.26, -8.64, 33.72], [-0.02, -12.33, 32.33], [-1.08, -10.48, 30.89], [-2.14, -8.63, 45.04], [-0.01, -8.63, 43.62], [-1.08, -6.78, 42.25], [-2.14, -8.63, 39.39], [-0.01, -8.63, 38.0], [-1.07, -6.78, 36.61], [-2.15, -8.66, 33.73], [-0.02, -8.64, 32.33], [-1.12, -6.75, 31.0]], "relaxed_positions_A": [[-0.03, -7.42, 6.8], [-2.11, -8.62, 8.61], [-0.04, -4.95, 8.53], [2.15, -6.16, 10.06], [-2.16, -6.18, 10.15], [0.03, -7.38, 11.65], [2.11, -3.72, 11.64], [0.0, -4.93, 13.7], [-2.14, -8.63, 13.7], [-2.14, -6.17, 15.79], [2.14, -6.17, 15.79], [2.14, -3.7, 17.33], [0.0, -7.4, 17.33], [0.0, -4.93, 18.87], [-2.14, -8.63, 18.87], [2.14, -6.17, 20.96], [-2.14, -6.17, 20.96], [-0.03, -7.4, 23.0], [-4.25, -7.37, 23.04], [-2.15, -8.64, 24.61], [0.01, -4.92, 24.53], [2.12, -6.19, 26.02], [-2.09, -6.16, 26.11], [0.11, -7.41, 27.9], [-2.17, -3.72, 6.8], [-4.25, -4.92, 8.61], [4.23, -12.35, 8.53], [0.02, -2.46, 10.06], [2.11, -13.58, 10.15], [-2.11, -3.68, 11.65], [6.38, -11.11, 11.64], [-2.14, -1.23, 13.7], [-4.27, -4.93, 13.7], [-4.27, -2.47, 15.79], [0.0, -2.47, 15.79], [0.0, 0.0, 17.33], [-2.14, -3.7, 17.33], [-2.14, -1.23, 18.87], [-4.27, -4.93, 18.87], [0.0, -2.47, 20.96], [-4.27, -2.47, 20.96], [-2.17, -3.72, 23.02], [-6.37, -3.69, 23.04], [-4.3, -4.95, 24.64], [-2.12, -1.23, 24.53], [-0.05, -2.49, 26.06], [2.16, -13.52, 26.11], [-2.21, -3.73, 27.92], [2.1, -11.12, 6.8], [0.02, -12.32, 8.61], [2.1, -8.65, 8.53], [4.29, -9.86, 10.06], [-0.02, -9.88, 10.15], [2.16, -11.08, 11.65], [4.24, -7.42, 11.64], [2.14, -8.63, 13.7], [0.0, -12.33, 13.7], [0.0, -9.87, 15.79], [4.27, -9.87, 15.79], [4.27, -7.4, 17.33], [2.14, -11.1, 17.33], [2.14, -8.63, 18.87], [0.0, -12.33, 18.87], [4.27, -9.87, 20.96], [0.0, -9.87, 20.96], [2.12, -11.12, 23.0], [-2.1, -11.08, 23.01], [-0.01, -12.34, 24.61], [2.16, -8.62, 24.49], [4.25, -9.87, 26.01], [0.05, -9.84, 26.08], [2.21, -10.99, 27.9], [-2.15, -4.93, 44.95], [-0.02, -4.93, 43.53], [-1.09, -3.08, 42.16], [-2.15, -4.92, 39.3], [-0.02, -4.92, 37.9], [-1.08, -3.07, 36.51], [-2.14, -4.95, 33.84], [-0.0, -4.93, 32.47], [-1.06, -3.07, 31.1], [4.25, -12.33, 44.95], [-0.02, -1.23, 43.53], [5.32, -10.48, 42.16], [4.26, -12.32, 39.3], [-0.02, -1.22, 37.9], [5.32, -10.47, 36.51], [4.27, -12.32, 33.81], [-0.0, -1.21, 32.45], [5.33, -10.49, 31.0], [1.05, -3.08, 44.95], [-3.22, -6.78, 43.53], [-4.29, -4.93, 42.16], [1.05, -3.07, 39.3], [-3.22, -6.77, 37.9], [-4.29, -4.92, 36.51], [1.07, -3.09, 33.84], [-3.23, -6.78, 32.44], [-4.28, -4.92, 31.05], [1.05, -14.18, 44.95], [-3.22, -3.08, 43.53], [2.12, -12.33, 42.16], [1.05, -14.17, 39.3], [-3.22, -3.07, 37.9], [2.12, -12.32, 36.51], [1.05, -14.18, 33.82], [-3.21, -3.1, 32.47], [2.13, -12.38, 31.06], [1.05, -10.48, 44.95], [3.19, -10.48, 43.53], [2.12, -8.63, 42.16], [1.05, -10.47, 39.3], [3.19, -10.47, 37.9], [2.12, -8.62, 36.51], [1.06, -10.5, 33.76], [3.19, -10.49, 32.39], [2.11, -8.63, 30.98], [1.05, -6.78, 44.95], [3.19, -6.78, 43.53], [2.12, -4.93, 42.16], [1.05, -6.77, 39.3], [3.19, -6.77, 37.9], [2.12, -4.92, 36.51], [1.08, -6.81, 33.78], [3.2, -6.79, 32.37], [2.1, -4.91, 31.01], [4.25, -8.63, 44.95], [-0.02, -12.33, 43.53], [-1.09, -10.48, 42.16], [4.26, -8.62, 39.3], [-0.02, -12.32, 37.9], [-1.08, -10.47, 36.51], [4.26, -8.64, 33.75], [-0.02, -12.34, 32.39], [-1.08, -10.47, 30.97], [-2.15, -8.63, 44.95], [-0.02, -8.63, 43.53], [-1.09, -6.78, 42.16], [-2.15, -8.62, 39.3], [-0.02, -8.62, 37.9], [-1.08, -6.77, 36.51], [-2.14, -8.67, 33.76], [-0.01, -8.64, 32.39], [-1.11, -6.74, 31.07]], "largest_force_eV_per_A": 0.017}, "notes_on_the_results": {"warnings": ["KLaS₂'s bare levels, and so the dipole, are those of its partly filled plane, and may be far from a real surface's. So may the line-up, where the crystals hardly bond."]}, "run_times": ["structure search with the learned potential PET-MAD and D3 (144 atoms): 123 s on 16 vCPUs (AMD EPYC).", "r²SCAN+rVV10 potentials and edges of a bulk crystal in our DFT code (4 atoms): 7 s on 16 vCPUs (AMD EPYC).", "HSE06 band edges of a bulk crystal in our DFT code (4 atoms): 8 s on 16 vCPUs (AMD EPYC).", "r²SCAN+rVV10 relaxation of a slab in our DFT code, 3 runs (72 to 144 atoms): 91 to 1,336 s each on 16 vCPUs (Intel Xeon).", "r²SCAN+rVV10 single point of a slab in our DFT code (144 atoms): 470 s on 60 vCPUs (Intel Xeon).", "r²SCAN+rVV10 single point of a slab in our DFT code, 2 runs (72 atoms): 64 to 106 s each on 16 vCPUs (Intel Xeon)."]}